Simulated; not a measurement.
{"formula": "YBi3V4O16", "space_group": "C222", "property": "orbital make-up of the electronic states", "method": {"name": "r²SCAN, with Löwdin's projections of the states", "program": "our DFT code", "known_error": "In our tests on 61 crystals, our DFT code and VASP agreed within 0.05 eV on a centre and 1 point on a share nine times in ten, but another choice of orbitals often changes a share by 10 to 60% of itself, and typically moves a centre by 0.1 eV, or by 0.3 for an early metal's d and 0.7 for a metal's p."}, "notes": ["Our DFT code projects the states on free atoms' orbitals, made orthogonal by Löwdin's method, and our own script averages over energy, so counts and shares are approximate.", "A shell's centre is the mean energy of the middle 80% of its filled states, over all its element's atoms, and its marks are the means around their 10% and 90% points. Its count includes its share of the bonds, so a formally empty shell has one too.", "What a shell has below the lowest energy that is counted, as in the 2s bands of N, O and F, is left out, so its count can be short.", "Energies are from the valence-band top, and states are counted down to −12 eV, or −17 for Bi 6s. A shell may have gaps between its marks, so its centre is a mean and needn't be a level. Weight in a distant band can pull a mark far out, and the centre too.", "The shares of the highest filled and the lowest empty state are means over any states that are degenerate with them. Those within 0.3 eV can differ, since a flatter band nearby can outweigh that state.", "The rest of the states lies in shells that aren't named, such as most elements' outer s, or in no orbital, as between the atoms. Most metals' empty p shells aren't projected on, so their neighbours' counts and shares take in part of that weight.", "The d shell of Y is wide enough to take in part of the neighbours' states, so its weight in the filled states can be too high.", "These states are calculated without spin–orbit coupling, which would split Bi 6p.", "The remaining notes are on the crystal's structure and ground state.", "With spin–orbit coupling a gap in r²SCAN is usually too narrow, so it needn't be nearer the real one than the gap without."], "values": {"filled_shells": {"Y 4d": {"electrons_per_atom": 1.1, "centre_eV": -2.94, "lower_mark_eV": -4.4, "upper_mark_eV": -1.4}, "Bi 6s": {"electrons_per_atom": 1.8, "centre_eV": -7.54, "lower_mark_eV": -9.5, "upper_mark_eV": -0.6}, "Bi 6p": {"electrons_per_atom": 1.1, "centre_eV": -4.1, "lower_mark_eV": -4.8, "upper_mark_eV": -2.1}, "V 3d": {"electrons_per_atom": 2.9, "centre_eV": -3.33, "lower_mark_eV": -4.6, "upper_mark_eV": -1.8}, "O 2p": {"electrons_per_atom": 4.8, "centre_eV": -2.37, "lower_mark_eV": -4.4, "upper_mark_eV": -0.8}}, "shares_within_0.3_eV_of_the_valence_band_top_percent": {"O 2p": 72, "Bi 6s": 18, "V 3d": 6, "the rest": 3}, "shares_within_0.3_eV_of_the_conduction_band_bottom_percent": {"V 3d": 69, "O 2p": 13, "Bi 6p": 12, "Y 4d": 2, "the rest": 3}, "shares_of_the_highest_filled_state_percent": {"O 2p": 74, "Bi 6s": 20, "V 3d": 3, "the rest": 3}, "shares_of_the_lowest_empty_state_percent": {"V 3d": 73, "Bi 6p": 18, "O 2p": 8, "the rest": 2}}, "structure": {"cell": {"a": 6.401, "b": 10.256, "c": 10.285}, "sites": [["Y", "2a", 0, 0, 0], ["Bi", "2c", 0.5, 0, 0.5], ["Bi", "4k", 0.25, 0.25, 0.2472], ["V", "2b", 0, 0.5, 0], ["V", "2d", 0, 0, 0.5], ["V", "4k", 0.25, 0.25, 0.7556], ["O", "8l", 0.0811, 0.1574, 0.8463], ["O", "8l", 0.0814, 0.3408, 0.6635], ["O", "8l", 0.17, 0.0911, 0.4093], ["O", "8l", 0.174, 0.4106, 0.0893]], "relaxed_in": "r²SCAN", "starting_structure": "a guess, made by putting other elements into another crystal's structure, and relaxing or resizing it with learned potentials"}, "ground_state": {"method": "r²SCAN", "program": "our DFT code", "energy_above_hull_meV_per_atom": 3, "magnetic_order": "none"}, "notes_on_the_results": {"notes": ["The remaining notes are on the crystal's structure and ground state.", "Without spin–orbit coupling, a wide gap in r²SCAN of an oxide of Bi is typically within about 10% of the measured edge of absorption."]}, "run_times": {"this_property": ["Our DFT code, r²SCAN single point with density of states (24 atoms, 75 k-points, 600-point k-mesh for the density of states): 59 s on 16 vCPUs (AMD EPYC)."]}}